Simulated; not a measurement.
{"series": "Adsorption of H2O on fluorinated crystalline oxides", "what_changes": "the oxide", "about": "These values are gathered from the members' own records, and the series may have further members that aren't given here. A pair of members is compared in the methods that have both. The methods disagree on it if two put it in opposite orders, each by more than any stated margin, and it's otherwise too close to tell if one is within that margin. Signs are counted likewise. A percentage is null where the mean size is within the margin. Agreement between methods doesn't show that they're right.", "quantities": [{"quantity": "adsorption energy, in eV", "methods_and_checks": ["Plane-wave PAW DFT, with one adsorbate in a periodic slab's cell. A learned potential proposed the poses, r²SCAN+rVV10 relaxed the best, and the other functionals took its lowest structure, which they relaxed again on metals and left as it was elsewhere, so another form may be lower in them. Each value is for the lowest structure found in which the adsorbate stays whole, counted from the clean slab and the free adsorbate, and is negative for binding. A member that reacted in every start, or in effect in its lowest structure, is missing. Reactions weren't searched for and no barrier was calculated, so a member with no remark on a lower product may be only metastable too. Members can also differ in their cell, as each one's coverage shows, and unlike surfaces in their slab's thickness and in how fully they're ended."], "members": [{"member": "fluorinated MgO(111), with 13.1 bridging F per nm²", "note": "1.1 per nm²; no bond to the surface; its class is unchecked against measurements", "r²SCAN+rVV10": -0.14, "rev-vdW-DF2": -0.09, "RPBE-D3": -0.12, "HSE06-D3": -0.14, "ωB97M-V": -0.12}, {"member": "fluorinated α-Al₂O₃(0001), with 15.3 bridging F per nm²", "note": "0.7 per nm²; no bond to the surface; its class is unchecked against measurements", "r²SCAN+rVV10": -0.16, "rev-vdW-DF2": -0.12, "RPBE-D3": -0.11, "HSE06-D3": -0.13, "ωB97M-V": -0.15}, {"member": "α-cristobalite SiO₂(101) with 4.9 F per nm²", "note": "0.6 per nm²; no bond to the surface; its class is unchecked against measurements", "r²SCAN+rVV10": -0.35, "rev-vdW-DF2": -0.26, "RPBE-D3": -0.24, "HSE06-D3": -0.27, "ωB97M-V": -0.33}, {"member": "fluorinated anatase TiO₂(101), with 5.2 terminal F and 5.2 bridging F per nm²", "note": "0.9 per nm²; O bonded to the surface's Ti at 2.25 Å, hydrogen-bonded; its class is unchecked against measurements", "r²SCAN+rVV10": -0.39, "rev-vdW-DF2": -0.26, "RPBE-D3": -0.21, "HSE06-D3": -0.21, "ωB97M-V": -0.31}, {"member": "fluorinated wurtzite ZnO(10-10), with 11.9 F per nm²", "note": "0.7 per nm²; O bonded to the surface's Zn at 2.03 Å, hydrogen-bonded; counted from a metastable form of the clean slab; its class is unchecked against measurements", "r²SCAN+rVV10": -0.88, "rev-vdW-DF2": -0.7, "RPBE-D3": -0.66, "HSE06-D3": -0.73, "ωB97M-V": -0.75}, {"member": "fluorinated β-Ga₂O₃(010), with 2.9 terminal F and 8.7 bridging F per nm²", "note": "0.7 per nm²; O bonded to the surface's Ga at 1.95 Å, hydrogen-bonded; counted from a metastable form of the clean slab; its class is unchecked against measurements", "r²SCAN+rVV10": -1.72, "rev-vdW-DF2": -1.48, "RPBE-D3": -1.25, "HSE06-D3": -1.58, "ωB97M-V": -1.61}, {"member": "fluorinated rutile GeO₂(110), with 5.6 terminal F and 5.6 bridging F per nm²", "note": "0.9 per nm²; hydrogen-bonded; its class is unchecked against measurements", "r²SCAN+rVV10": -0.35, "rev-vdW-DF2": -0.28, "RPBE-D3": -0.25, "HSE06-D3": -0.29, "ωB97M-V": -0.32}, {"member": "fluorinated bixbyite Y₂O₃(111), with 3.1 bridging F per nm²", "note": "0.5 per nm²; O bonded to the surface's Y at 2.42 Å, hydrogen-bonded; its class is unchecked against measurements", "r²SCAN+rVV10": -1.1, "rev-vdW-DF2": -1.01, "RPBE-D3": -0.94, "HSE06-D3": -1.12, "ωB97M-V": -1.07}, {"member": "fluorinated monoclinic ZrO₂(-111), with 18.0 F per nm²", "note": "0.8 per nm²; O bonded to the surface's Zr at 2.31 Å, hydrogen-bonded, with 1 Zr–F bond of the slab opened; counted from a metastable form of the clean slab; its class is unchecked against measurements", "r²SCAN+rVV10": -1.11, "rev-vdW-DF2": -0.95, "RPBE-D3": -0.73, "HSE06-D3": -1.1, "ωB97M-V": -1.11}, {"member": "fluorinated bixbyite In₂O₃(111), with 3.4 bridging F per nm²", "note": "0.6 per nm²; O bonded to the surface's In at 2.25 Å, hydrogen-bonded; its class is unchecked against measurements", "r²SCAN+rVV10": -1.23, "rev-vdW-DF2": -1.05, "RPBE-D3": -0.88, "HSE06-D3": -1.15, "ωB97M-V": -1.16}, {"member": "fluorinated hexagonal La₂O₃(0001), with 15.0 F per nm²", "note": "0.8 per nm²; O bonded to the surface's La at 2.60 Å, hydrogen-bonded, with 1 La–F bond of the slab opened; counted from a metastable form of the clean slab; its class is unchecked against measurements", "r²SCAN+rVV10": -0.83, "rev-vdW-DF2": -0.7, "RPBE-D3": -0.63, "HSE06-D3": -0.76, "ωB97M-V": -0.79}, {"member": "fluorinated monoclinic HfO₂(-111), with 18.3 F per nm²", "note": "0.8 per nm²; O bonded to the surface's Hf at 2.27 Å, hydrogen-bonded, with 1 Hf–F bond of the slab opened; counted from a metastable form of the clean slab; its class is unchecked against measurements", "r²SCAN+rVV10": -1.18, "rev-vdW-DF2": -0.97, "RPBE-D3": -0.72, "HSE06-D3": -1.12, "ωB97M-V": -1.15}], "agreement": {"margin": 0.05, "all methods": {"on_each_member's_sign": {"agree": 12, "disagree": 0}, "on_each_pair's_order": {"agree": 55, "disagree": 2, "too_close_to_tell": 9}}, "rev-vdW-DF2 against r²SCAN+rVV10": {"on_each_member's_sign": {"agree": 12, "disagree": 0}, "on_each_pair's_order": {"agree": 56, "disagree": 0, "too_close_to_tell": 10}, "mean_difference": 0.131, "mean_absolute_difference_as_percent_of_the_mean_size": 16.6, "mean_absolute_difference_in_changes_between_members_as_percent_of_their_mean_size": 13.1}, "RPBE-D3 against r²SCAN+rVV10": {"on_each_member's_sign": {"agree": 12, "disagree": 0}, "on_each_pair's_order": {"agree": 56, "disagree": 2, "too_close_to_tell": 8}, "mean_difference": 0.225, "mean_absolute_difference_as_percent_of_the_mean_size": 28.6, "mean_absolute_difference_in_changes_between_members_as_percent_of_their_mean_size": 30.9}, "HSE06-D3 against r²SCAN+rVV10": {"on_each_member's_sign": {"agree": 12, "disagree": 0}, "on_each_pair's_order": {"agree": 55, "disagree": 0, "too_close_to_tell": 11}, "mean_difference": 0.07, "mean_absolute_difference_as_percent_of_the_mean_size": 9.3, "mean_absolute_difference_in_changes_between_members_as_percent_of_their_mean_size": 12.3}, "ωB97M-V against r²SCAN+rVV10": {"on_each_member's_sign": {"agree": 12, "disagree": 0}, "on_each_pair's_order": {"agree": 57, "disagree": 0, "too_close_to_tell": 9}, "mean_difference": 0.0475, "mean_absolute_difference_as_percent_of_the_mean_size": 6.0, "mean_absolute_difference_in_changes_between_members_as_percent_of_their_mean_size": 7.8}}}]}